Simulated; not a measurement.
{"material": "Pm-3m ZrRu(111) on Pca2₁ CoAsS(010)", "family": "metals on semiconductors and insulators", "design": {"substrate": "CoAsS", "film": "ZrRu", "fit": 1}, "method": "One abrupt interface between two stoichiometric slabs in vacuum, at 0 K, with the film strained to the substrate. Indices are on the axes of each space group's standard setting. Each crystal was relaxed beforehand in r²SCAN+rVV10 in VASP. The learned potential PET-MAD ranked its faces and endings, and with D3 chose the arrangement, and but for magnetic metals and some other magnets set the film's thinning and inner displacements and each slab's far face, which DFT holds as they are. r²SCAN+rVV10 in our DFT code (PAW, 480 eV, dipole correction) relaxed up to 6 Å on each side of the interface, and the same atoms of each slab alone, for up to three pairs of endings. The values are those of the pair with the highest work of separation less the cost of its two cuts, which is the potential's less what the bare slabs gain in DFT. Band edges are those of the unstrained bulk crystals in HSE06, plus any spin–orbit shift from r²SCAN in VASP, lined up by the atoms' potentials in each slab's middle, and followed to the interface along any field there.", "check_against_measurements": {"summary": "The barriers were compared with published measurements on 249 pairs, whatever face was measured and with a pair's two barriers related by its measured gap, and were 0.45 eV off for electrons and 0.53 for holes (root mean square), with the largest misses on wide gaps. Their differences between two substrates under one metal beat predicting none, though for electrons only narrowly without the gaps of over 5 eV, but those between two metals on one substrate didn't: they were 0.44 eV off against 0.38, though 70% of those measured at 0.2 eV or more had the right sign. The works were compared with those of 62 pairs, mostly from liquid drops on ceramics or glass and then raised by 28% (the median by which the solid metals' calculated surface energies exceed their liquids' measured surface tensions), and were 0.76 J/m² too high on average, most of all on nitrides, SiC and diamond, and their differences were worse than predicting none (1.04 against 0.54 J/m²). The dipole is unchecked. Where two metals' barriers were calculated to differ by 0.65 eV or more, the measured difference was typically a third of that, so a ranking of metals is the calculation's, and may not hold in real contacts. The 25 electron barriers that were calculated at 0.6 eV or less, with 1.5 eV or more for holes, were 0.5 eV too low on average. About a fifth of the library was added after this comparison: most of its magnets, ordered alloys and semimetals, every crystal of over 24 atoms, and those with Pr, Nd or a noble gas. Eleven electron barriers with those metals, seven of them Cr's, were then 0.77 eV off, or 0.43 without Cr on BN, which was 2.2 eV too low. Three more were stopped unfinished.", "properties": {"electron barrier": {"bar": "missed, with an error in a change of substrate of 0.63 eV, against a bar of 0.40 and 1.31 for predicting no change", "least_change_taken_as_resolved": "0.65 eV"}, "hole barrier": {"bar": "missed, with an error in a change of substrate of 0.80 eV, against a bar of 0.40 and 1.71 for predicting no change", "least_change_taken_as_resolved": "0.8 eV"}}, "failed": {"a barrier's change between two metals on one substrate": "an error of 0.44 eV, against a bar of 0.40 and 0.38 for predicting no change", "work of separation": "an error in a change of 1.04 J/m², against a bar of 0.45 and 0.54 for predicting no change"}}, "known_limit": "Against measurements of liquid metals on crystals with a gap, this method's works of separation did worse than predicting no change. They are those of ideal, clean faces, and can be many times the measured ones, above all on diamond, SiC and nitrides.", "warnings": ["Nothing tests how far the two crystals would react in time, or whether this interface could be grown. Other faces, endings or oxygen contents can give very different values."], "substrate": {"formula": "CoAsS", "space_group": "Pca2_1", "lattice_lengths_A": [5.544, 5.55, 5.539], "face": "(010)", "cells_in_the_ending": 1, "outer_planes_before_relaxing": "S₂, Co₂ at 0.6 Å, As₂ at 1.3 Å, As₂ at 2.8 Å", "on_the_relaxed_bare_face": "each element's outermost atom lies at a depth of 0.0 Å for S, 0.7 Å for Co and 1.2 Å for As", "hse06_gap_eV": 1.78, "r2scan_rvv10_gap_without_spin_orbit_coupling_eV": 1.12, "spin_orbit_coupling_included": true, "bare_ionisation_energy_eV": 6.12, "bare_electron_affinity_eV": 4.33}, "film": {"formula": "ZrRu", "space_group": "Pm-3m", "lattice_lengths_A": [3.254, 3.254, 3.254], "face": "(111)", "cells_in_the_ending": 1, "outer_planes_before_relaxing": "Ru, Zr at 0.9 Å, Ru at 1.9 Å, Zr at 2.8 Å", "on_the_relaxed_bare_face": "each element's outermost atom lies at a depth of 0.0 Å for Ru and 0.6 Å for Zr", "note": "The lattice lengths are the unstrained crystal's, and the bare levels the strained film's.", "bare_work_function_eV": 4.11}, "fit": "5 cells of ZrRu(111) on 3 of CoAsS(010), with [1-21] along [101], in 92.1 Å² and 214 atoms; the film is strained by +2.2% and −1.7% in the plane and −0.1% along its normal", "values": {"electron_barrier_eV": 0.86, "hole_barrier_eV": 0.92, "work_of_separation_J_per_m2": 2.79, "shortest_distance_across_A": 2.22, "interface_dipole_eV": -1.09}, "standard_errors": {}, "definitions": {"electron_barrier_eV": "The substrate's conduction edge less the Fermi level.", "hole_barrier_eV": "The Fermi level less the substrate's valence edge.", "work_of_separation_J_per_m2": "The energy to part the interface into two relaxed slabs, with the film still strained.", "shortest_distance_across_A": "The shortest distance between an atom of the substrate and one of the film.", "interface_dipole_eV": "How far joining raises the film's levels against the substrate's, from where a common vacuum level puts them."}, "search": ["the learned potential PET-MAD, with D3's dispersion, relaxed 32 placings of 2 pairs of endings, and has a work of separation of 2.99 J/m² for this one", "CoAsS ends, before relaxing and in one cell of its face, in S₂, Co₂ at 0.6 Å, As₂ at 1.3 Å, As₂ at 2.8 Å", "ZrRu ends, before relaxing and in one cell of its face, in Ru, Zr at 0.9 Å, Ru at 1.9 Å, Zr at 2.8 Å"], "other_endings": ["in the same DFT with ZrRu ending in Zr, Ru at 0.9 Å, Zr at 1.9 Å, Ru at 2.8 Å, which ranks 0.30 J/m² behind: electron barrier 0.80 eV, hole barrier 0.98 eV, dipole −2.05 eV and work of separation 2.48 J/m², with a bare work function of 3.08 eV for ZrRu and Ru–S nearest across (its joined cell's furthest atom, of S, moved 1.97 Å; less sure, for a rearranged joined cell and the start of a reaction or of mixing)"], "bonding": "shortest distance across 2.22 Å (Ru–S, the film's atom first); contacts within 1.17 times their covalent radii and 0.7 Å of both atoms' shortest: Ru–S 8.7 per nm² at 2.22–2.56 Å, Zr–S 6.5 per nm² at 2.48–2.90 Å, Ru–Co 5.4 per nm² at 2.65–2.93 Å, Ru–As 4.3 per nm² at 2.73–3.02 Å, Zr–Co 4.3 per nm² at 2.79–3.00 Å, Zr–As 1.1 per nm² at 3.43 Å", "structure": {"cell_A": [[5.539, 5.544, 0.0], [-11.077, 5.544, 0.0], [0.0, 0.0, 48.0]], "symbols": "S S Co Co As As As As Co Co S S S S Co Co As As As As Co Co S S S S Co Co As As As As Co Co S S S S Co Co As As As As Co Co S S S S Co Co As As As As Co Co S S S S Co Co As As As As Co Co S S S S Co Co As As As As Co Co S S S S Co Co As As As As Co Co S S S S Co Co As As As As Co Co S S S S Co Co As As As As Co Co S S S S Co Co As As As As Co Co S S S S Co Co As As As As Co Co S S Zr Ru Zr Ru Zr Ru Zr Ru Zr Ru Zr Ru Zr Ru Zr Ru Zr Ru Zr Ru Zr Ru Zr Ru Zr Ru Zr Ru Zr Ru Zr Ru Zr Ru Zr Ru Zr Ru Zr Ru Zr Ru Zr Ru Zr Ru Zr Ru Zr Ru Zr Ru Zr Ru Zr Ru Zr Ru Zr Ru Zr Ru Zr Ru Zr Ru Zr Ru Zr Ru", "substrate_atoms": 144, "positions_from_the_learned_potential_A": [[-7.56, 4.84, 7.01], [-4.8, 9.02, 7.01], [-5.57, 10.98, 7.69], [-2.8, 8.42, 7.69], [-3.44, 6.22, 8.2], [-0.67, 7.64, 8.2], [-6.21, 4.87, 9.76], [-3.44, 8.99, 9.76], [-2.77, 5.59, 10.46], [-5.54, 8.27, 10.46], [-4.86, 6.21, 11.05], [-2.09, 7.65, 11.06], [-7.64, 4.89, 12.5], [-4.87, 8.97, 12.5], [-5.54, 11.06, 13.12], [-2.77, 8.34, 13.12], [-3.42, 6.21, 13.83], [-0.65, 7.65, 13.83], [-6.19, 4.88, 15.28], [-3.42, 8.98, 15.28], [-2.77, 5.57, 16.0], [-5.54, 8.29, 16.0], [-4.87, 6.2, 16.61], [-2.1, 7.66, 16.61], [-7.64, 4.89, 18.05], [-4.87, 8.97, 18.05], [-5.54, 11.06, 18.67], [-2.77, 8.34, 18.67], [-3.42, 6.21, 19.38], [-0.65, 7.65, 19.38], [-6.19, 4.88, 20.83], [-3.42, 8.98, 20.83], [-2.77, 5.57, 21.55], [-5.54, 8.29, 21.55], [-4.87, 6.2, 22.16], [-2.1, 7.66, 22.16], [-7.65, 4.89, 23.6], [-4.87, 8.98, 23.61], [-5.54, 11.05, 24.24], [-2.78, 8.36, 24.2], [-3.42, 6.22, 24.84], [-0.66, 7.64, 24.92], [-6.28, 4.8, 26.37], [-3.47, 9.02, 26.46], [-2.76, 5.63, 26.96], [-5.55, 8.25, 27.02], [-4.77, 6.26, 27.44], [-2.03, 7.59, 27.68], [3.51, 4.84, 7.01], [0.74, 3.47, 7.01], [-0.03, 5.44, 7.69], [2.74, 2.87, 7.69], [-8.97, 6.22, 8.2], [-6.21, 7.64, 8.2], [-6.21, 10.41, 9.76], [2.1, 3.44, 9.76], [-8.31, 5.59, 10.46], [-0.01, 2.73, 10.46], [-10.4, 6.21, 11.05], [-7.63, 7.65, 11.06], [3.44, 4.89, 12.5], [0.67, 3.43, 12.5], [0.0, 5.52, 13.12], [2.77, 2.8, 13.12], [-8.96, 6.21, 13.83], [-6.19, 7.65, 13.83], [-6.19, 10.42, 15.28], [2.12, 3.44, 15.28], [-8.3, 5.57, 16.0], [0.0, 2.74, 16.0], [-10.41, 6.2, 16.61], [-7.64, 7.66, 16.61], [3.44, 4.89, 18.05], [0.67, 3.43, 18.05], [0.0, 5.52, 18.67], [2.77, 2.8, 18.67], [-8.96, 6.21, 19.38], [-6.19, 7.65, 19.38], [-6.19, 10.42, 20.83], [2.12, 3.44, 20.83], [-8.3, 5.57, 21.55], [0.0, 2.74, 21.55], [-10.41, 6.2, 22.16], [-7.64, 7.66, 22.16], [3.44, 4.89, 23.62], [0.69, 3.44, 23.61], [0.0, 5.51, 24.24], [2.77, 2.82, 24.22], [-8.97, 6.22, 24.94], [-6.2, 7.65, 24.89], [-6.23, 10.37, 26.52], [2.11, 3.5, 26.5], [-8.29, 5.56, 27.06], [0.04, 2.72, 27.05], [-10.23, 6.3, 27.83], [-7.51, 7.56, 27.69], [-2.03, 4.84, 7.01], [-4.8, 3.47, 7.01], [-5.57, 5.44, 7.69], [-2.8, 2.87, 7.69], [2.1, 6.22, 8.2], [-0.67, 2.1, 8.2], [-0.67, 4.87, 9.76], [-3.44, 3.44, 9.76], [2.76, 5.59, 10.46], [-0.01, 8.27, 10.46], [0.68, 6.21, 11.05], [-2.09, 2.11, 11.06], [-2.1, 4.89, 12.5], [-4.87, 3.43, 12.5], [-5.54, 5.52, 13.12], [-2.77, 2.8, 13.12], [2.12, 6.21, 13.83], [-0.65, 2.11, 13.83], [-0.65, 4.88, 15.28], [-3.42, 3.44, 15.28], [2.77, 5.57, 16.0], [0.0, 8.29, 16.0], [0.67, 6.2, 16.61], [-2.1, 2.12, 16.61], [-2.1, 4.89, 18.05], [-4.87, 3.43, 18.05], [-5.54, 5.52, 18.67], [-2.77, 2.8, 18.67], [2.12, 6.21, 19.38], [-0.65, 2.11, 19.38], [-0.65, 4.88, 20.83], [-3.42, 3.44, 20.83], [2.77, 5.57, 21.55], [0.0, 8.29, 21.55], [0.67, 6.2, 22.16], [-2.1, 2.12, 22.16], [-2.08, 4.88, 23.59], [-4.87, 3.43, 23.6], [-5.55, 5.5, 24.18], [-2.78, 2.82, 24.18], [2.11, 6.22, 24.91], [-0.64, 2.11, 24.89], [-0.69, 4.82, 26.53], [-3.45, 3.52, 26.37], [2.78, 5.63, 27.06], [-5.56, 2.79, 27.05], [0.84, 6.43, 27.82], [-1.95, 2.1, 27.46], [-4.2, 6.72, 40.99], [-4.89, 9.34, 40.04], [-2.31, 8.6, 39.3], [-4.14, 6.76, 38.33], [-4.88, 9.36, 37.37], [-2.28, 8.62, 36.43], [-4.11, 6.79, 35.48], [-4.85, 9.38, 34.54], [-2.25, 8.66, 33.56], [-4.07, 6.83, 32.64], [-4.82, 9.44, 31.65], [-2.22, 8.72, 30.87], [-3.9, 6.92, 29.67], [-4.79, 9.75, 29.04], [3.56, 4.5, 40.99], [-2.67, 1.58, 40.04], [-0.09, 0.84, 39.3], [3.61, 4.54, 38.33], [-2.66, 1.59, 37.37], [-0.07, 0.86, 36.43], [3.64, 4.57, 35.48], [-2.64, 1.62, 34.54], [-0.03, 0.88, 33.58], [3.68, 4.58, 32.67], [-2.63, 1.61, 31.83], [-0.06, 0.94, 30.88], [3.7, 4.61, 29.66], [2.66, 6.96, 29.34], [-8.63, 5.61, 40.99], [1.76, 2.69, 40.04], [-6.74, 7.49, 39.3], [-8.58, 5.65, 38.33], [1.77, 2.7, 37.37], [-6.71, 7.51, 36.43], [-8.54, 5.68, 35.48], [1.79, 2.73, 34.54], [-6.67, 7.56, 33.56], [-8.5, 5.72, 32.66], [1.8, 2.79, 31.73], [-6.6, 7.61, 30.8], [-8.38, 5.78, 29.83], [1.81, 2.71, 29.15], [0.24, 7.82, 40.99], [-6.0, 4.91, 40.04], [-3.41, 4.16, 39.3], [0.29, 7.87, 38.33], [-5.98, 4.92, 37.37], [-3.39, 4.19, 36.43], [0.32, 7.9, 35.48], [-5.96, 4.94, 34.54], [-3.37, 4.23, 33.59], [0.32, 7.94, 32.69], [-5.86, 5.05, 31.69], [-3.35, 4.24, 30.84], [0.31, 8.08, 29.84], [-5.97, 4.94, 29.01], [-0.87, 3.39, 40.99], [-1.57, 6.01, 40.04], [1.02, 5.27, 39.3], [-0.82, 3.43, 38.33], [-1.55, 6.03, 37.37], [1.04, 5.3, 36.43], [-0.79, 3.46, 35.48], [-1.53, 6.05, 34.54], [1.04, 5.3, 33.59], [-0.8, 3.46, 32.69], [-1.47, 6.03, 31.7], [1.05, 5.24, 30.91], [-0.81, 3.39, 29.69], [-1.19, 5.88, 29.13]], "relaxed_positions_A": [[-7.56, 4.84, 7.01], [-4.8, 9.02, 7.01], [-5.57, 10.98, 7.69], [-2.8, 8.42, 7.69], [-3.44, 6.22, 8.2], [-0.67, 7.64, 8.2], [-6.21, 4.87, 9.76], [-3.44, 8.99, 9.76], [-2.77, 5.59, 10.46], [-5.54, 8.27, 10.46], [-4.86, 6.21, 11.05], [-2.09, 7.65, 11.06], [-7.64, 4.89, 12.5], [-4.87, 8.97, 12.5], [-5.54, 11.06, 13.12], [-2.77, 8.34, 13.12], [-3.42, 6.21, 13.83], [-0.65, 7.65, 13.83], [-6.19, 4.88, 15.28], [-3.42, 8.98, 15.28], [-2.77, 5.57, 16.0], [-5.54, 8.29, 16.0], [-4.87, 6.2, 16.61], [-2.1, 7.66, 16.61], [-7.64, 4.89, 18.05], [-4.87, 8.97, 18.05], [-5.54, 11.06, 18.67], [-2.77, 8.34, 18.67], [-3.42, 6.21, 19.38], [-0.65, 7.65, 19.38], [-6.19, 4.88, 20.83], [-3.42, 8.98, 20.83], [-2.77, 5.57, 21.55], [-5.54, 8.29, 21.55], [-4.87, 6.2, 22.16], [-2.1, 7.66, 22.16], [-7.65, 4.89, 23.6], [-4.87, 8.97, 23.6], [-5.53, 11.06, 24.24], [-2.77, 8.35, 24.21], [-3.42, 6.21, 24.88], [-0.65, 7.65, 24.95], [-6.25, 4.8, 26.35], [-3.45, 9.0, 26.41], [-2.79, 5.61, 27.02], [-5.54, 8.26, 27.06], [-4.79, 6.26, 27.49], [-2.08, 7.63, 27.73], [3.51, 4.84, 7.01], [0.74, 3.47, 7.01], [-0.03, 5.44, 7.69], [2.74, 2.87, 7.69], [-8.97, 6.22, 8.2], [-6.21, 7.64, 8.2], [-6.21, 10.41, 9.76], [2.1, 3.44, 9.76], [-8.31, 5.59, 10.46], [-0.01, 2.73, 10.46], [-10.4, 6.21, 11.05], [-7.63, 7.65, 11.06], [3.44, 4.89, 12.5], [0.67, 3.43, 12.5], [0.0, 5.52, 13.12], [2.77, 2.8, 13.12], [-8.96, 6.21, 13.83], [-6.19, 7.65, 13.83], [-6.19, 10.42, 15.28], [2.12, 3.44, 15.28], [-8.3, 5.57, 16.0], [0.0, 2.74, 16.0], [-10.41, 6.2, 16.61], [-7.64, 7.66, 16.61], [3.44, 4.89, 18.05], [0.67, 3.43, 18.05], [0.0, 5.52, 18.67], [2.77, 2.8, 18.67], [-8.96, 6.21, 19.38], [-6.19, 7.65, 19.38], [-6.19, 10.42, 20.83], [2.12, 3.44, 20.83], [-8.3, 5.57, 21.55], [0.0, 2.74, 21.55], [-10.41, 6.2, 22.16], [-7.64, 7.66, 22.16], [3.44, 4.89, 23.61], [0.68, 3.44, 23.61], [0.0, 5.52, 24.26], [2.78, 2.81, 24.21], [-8.97, 6.22, 24.93], [-6.2, 7.66, 24.9], [-6.22, 10.36, 26.5], [2.14, 3.48, 26.46], [-8.26, 5.55, 27.06], [0.06, 2.7, 27.05], [-10.2, 6.3, 27.84], [-7.53, 7.57, 27.68], [-2.03, 4.84, 7.01], [-4.8, 3.47, 7.01], [-5.57, 5.44, 7.69], [-2.8, 2.87, 7.69], [2.1, 6.22, 8.2], [-0.67, 2.1, 8.2], [-0.67, 4.87, 9.76], [-3.44, 3.44, 9.76], [2.76, 5.59, 10.46], [-0.01, 8.27, 10.46], [0.68, 6.21, 11.05], [-2.09, 2.11, 11.06], [-2.1, 4.89, 12.5], [-4.87, 3.43, 12.5], [-5.54, 5.52, 13.12], [-2.77, 2.8, 13.12], [2.12, 6.21, 13.83], [-0.65, 2.11, 13.83], [-0.65, 4.88, 15.28], [-3.42, 3.44, 15.28], [2.77, 5.57, 16.0], [0.0, 8.29, 16.0], [0.67, 6.2, 16.61], [-2.1, 2.12, 16.61], [-2.1, 4.89, 18.05], [-4.87, 3.43, 18.05], [-5.54, 5.52, 18.67], [-2.77, 2.8, 18.67], [2.12, 6.21, 19.38], [-0.65, 2.11, 19.38], [-0.65, 4.88, 20.83], [-3.42, 3.44, 20.83], [2.77, 5.57, 21.55], [0.0, 8.29, 21.55], [0.67, 6.2, 22.16], [-2.1, 2.12, 22.16], [-2.09, 4.89, 23.6], [-4.88, 3.42, 23.6], [-5.54, 5.51, 24.19], [-2.78, 2.81, 24.2], [2.12, 6.21, 24.92], [-0.64, 2.11, 24.89], [-0.69, 4.8, 26.56], [-3.43, 3.5, 26.37], [2.8, 5.63, 27.06], [-5.54, 2.8, 27.09], [0.88, 6.48, 27.87], [-1.93, 2.1, 27.47], [-4.17, 6.75, 41.02], [-4.86, 9.37, 40.08], [-2.28, 8.63, 39.33], [-4.12, 6.79, 38.36], [-4.85, 9.39, 37.4], [-2.25, 8.66, 36.46], [-4.09, 6.82, 35.51], [-4.82, 9.41, 34.57], [-2.22, 8.69, 33.59], [-4.04, 6.86, 32.7], [-4.79, 9.45, 31.7], [-2.19, 8.74, 30.9], [-3.89, 6.93, 29.7], [-4.79, 9.78, 29.1], [3.59, 4.53, 41.02], [-2.65, 1.61, 40.08], [-0.06, 0.87, 39.33], [3.64, 4.57, 38.36], [-2.63, 1.63, 37.4], [-0.04, 0.89, 36.46], [3.67, 4.61, 35.51], [-2.61, 1.65, 34.57], [-0.01, 0.9, 33.62], [3.69, 4.6, 32.73], [-2.6, 1.63, 31.85], [-0.05, 0.93, 30.94], [3.7, 4.59, 29.72], [2.7, 6.94, 29.37], [-8.6, 5.64, 41.02], [1.78, 2.72, 40.08], [-6.71, 7.52, 39.33], [-8.55, 5.68, 38.36], [1.8, 2.73, 37.4], [-6.68, 7.55, 36.46], [-8.52, 5.71, 35.51], [1.82, 2.76, 34.57], [-6.65, 7.59, 33.6], [-8.48, 5.74, 32.72], [1.82, 2.78, 31.77], [-6.58, 7.61, 30.89], [-8.38, 5.81, 29.83], [1.77, 2.73, 29.19], [0.26, 7.86, 41.02], [-5.97, 4.94, 40.08], [-3.39, 4.2, 39.33], [0.31, 7.9, 38.36], [-5.96, 4.95, 37.4], [-3.36, 4.22, 36.46], [0.34, 7.93, 35.51], [-5.93, 4.97, 34.57], [-3.34, 4.26, 33.61], [0.35, 7.95, 32.74], [-5.84, 5.07, 31.72], [-3.32, 4.26, 30.9], [0.35, 8.08, 29.88], [-5.96, 4.93, 29.07], [-0.85, 3.42, 41.02], [-1.54, 6.05, 40.08], [1.04, 5.31, 39.33], [-0.79, 3.47, 38.36], [-1.52, 6.06, 37.4], [1.07, 5.33, 36.46], [-0.76, 3.5, 35.51], [-1.5, 6.08, 34.57], [1.07, 5.33, 33.61], [-0.78, 3.48, 32.74], [-1.45, 6.06, 31.7], [1.09, 5.23, 30.97], [-0.81, 3.39, 29.7], [-1.09, 5.82, 29.07]], "largest_force_eV_per_A": 0.043}, "run_times": ["structure search with the learned potential PET-MAD and D3 (214 atoms): 558 s on 16 vCPUs (AMD EPYC).", "r²SCAN+rVV10 potentials and edges of a bulk crystal in our DFT code (12 atoms): 11 s on 16 vCPUs (Intel Xeon).", "HSE06 band edges of a bulk crystal in our DFT code (12 atoms): 16 s on 16 vCPUs (AMD EPYC).", "r²SCAN+rVV10 relaxation of a slab in our DFT code, 5 runs (70 to 214 atoms): 74 to 2,287 s each on 16 vCPUs (AMD EPYC, Intel Xeon).", "r²SCAN+rVV10 single point of a slab in our DFT code, 2 runs (214 atoms): 411 to 676 s each on 60 vCPUs (AMD EPYC, Intel Xeon).", "r²SCAN+rVV10 single point of a slab in our DFT code, 3 runs (70 to 144 atoms): 85 to 201 s each on 16 vCPUs (AMD EPYC)."]}